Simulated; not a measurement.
{"material": "P-3m1 PtS₂(0001) on P-3m1 Li₂CeN₂(0001)", "family": "junctions of semiconductors and insulators", "design": {"substrate": "Li2CeN2", "film": "PtS2", "fit": 1}, "method": "One abrupt interface between two stoichiometric slabs in vacuum, at 0 K, with the film strained to the substrate. Indices are on the axes of each space group's standard setting. Each crystal was relaxed beforehand in r²SCAN+rVV10 in VASP. The learned potential PET-MAD ranked its faces and endings, and with D3 chose the arrangement, and but for magnetic metals and some other magnets set the film's thinning and inner displacements and each slab's far face, which DFT holds as they are. r²SCAN+rVV10 in our DFT code (PAW, 480 eV, dipole correction) relaxed up to 6 Å on each side of the interface, and the same atoms of each slab alone, for up to three pairs of endings. The values are those of the pair with the highest work of separation less the cost of its two cuts, which is the potential's less what the bare slabs gain in DFT. Band edges are those of the unstrained bulk crystals in HSE06, plus any spin–orbit shift from r²SCAN in VASP, lined up by the atoms' potentials in each slab's middle, and followed to the interface along any field there.", "check_against_measurements": {"summary": "The valence offsets were compared with published measurements on 103 pairs, whatever face was measured, and the conduction offsets on 40, many of them derived from measured gaps. They were 0.91 and 0.93 eV off (root mean square). Half of the valence offsets were within 0.38 eV, but 19 missed by over 1 eV, and the worst by 3.9 eV. Sorted afterwards, those with a face that is said to be made neutral by a partly filled plane, or with a warning of a field, did no better than predicting no change, and those with a gap of over 6 eV were about 1.2 eV off. The work and the dipole are unchecked. About a fifth of the library was added after this comparison: most of its magnets, ordered alloys and semimetals, every crystal of over 24 atoms, and those with Pr, Nd or a noble gas.", "properties": {"valence offset": {"bar": "missed, with a mean error in a change of 0.92 eV, against a bar of 0.35 and 1.76 for predicting no change", "least_change_taken_as_resolved": "0.95 eV"}, "conduction offset": {"bar": "missed, with a mean error in a change of 0.70 eV, against a bar of 0.35 and 1.42 for predicting no change", "least_change_taken_as_resolved": "0.95 eV"}}}, "warnings": ["Nothing tests how far the two crystals would react in time, or whether this interface could be grown. Other faces, endings or oxygen contents can give very different values."], "caution": "Some of these results are doubtful; see the notes after them.", "substrate": {"formula": "Li2CeN2", "space_group": "P-3m1", "lattice_lengths_A": [3.569, 3.569, 5.428], "face": "(0001)", "cells_in_the_ending": 1, "outer_planes_before_relaxing": "Li, N at 0.9 Å, Ce at 2.1 Å", "on_the_relaxed_bare_face": "each element's outermost atom lies at a depth of 0.0 Å for Li, 0.9 Å for N and 2.1 Å for Ce", "hse06_gap_eV": 2.68, "r2scan_rvv10_gap_without_spin_orbit_coupling_eV": 1.44, "spin_orbit_coupling_included": true, "bare_ionisation_energy_eV": 3.28, "bare_electron_affinity_eV": 0.6}, "film": {"formula": "PtS2", "space_group": "P-3m1", "lattice_lengths_A": [3.556, 3.556, 5.094], "face": "(0001)", "cells_in_the_ending": 1, "outer_planes_before_relaxing": "S, Pt at 1.2 Å, S at 2.5 Å", "on_the_relaxed_bare_face": "each element's outermost atom lies at a depth of 0.0 Å for S and 1.2 Å for Pt", "note": "The lattice lengths are the unstrained crystal's, and the bare levels the strained film's.", "hse06_gap_eV": 1.2, "r2scan_rvv10_gap_without_spin_orbit_coupling_eV": 0.73, "spin_orbit_coupling_included": true, "bare_ionisation_energy_eV": 5.99, "bare_electron_affinity_eV": 4.79}, "fit": "1 cell of PtS₂(0001) on 1 of Li₂CeN₂(0001), with [1-210] along [11-20], in 11.0 Å² and 40 atoms; the film is strained by +0.4% and +0.4% in the plane and −0.6% along its normal", "values": {"valence_offset_eV": -0.37, "conduction_offset_eV": -1.85, "work_of_separation_J_per_m2": 0.7, "shortest_distance_across_A": 2.78, "interface_dipole_eV": 2.33, "alignment": "staggered (type II), with the lower conduction edge in PtS₂ and the higher valence edge in Li₂CeN₂"}, "standard_errors": {"valence_offset_eV": 0.2, "conduction_offset_eV": 0.2, "interface_dipole_eV": 0.2}, "definitions": {"valence_offset_eV": "The film's valence edge less the substrate's.", "conduction_offset_eV": "The film's conduction edge less the substrate's.", "work_of_separation_J_per_m2": "The energy to part the interface into two relaxed slabs, with the film still strained.", "shortest_distance_across_A": "The shortest distance between an atom of the substrate and one of the film.", "interface_dipole_eV": "How far joining raises the film's levels against the substrate's, from where a common vacuum level puts them.", "standard_errors": "Rough allowances for tied endings, a field in a slab, charge in r²SCAN's bands or a semimetal's gap on the k-mesh. They aren't statistical, and leave out the method's own error."}, "search": ["the learned potential PET-MAD, with D3's dispersion, relaxed 32 placings, and has a work of separation of 1.41 J/m² for this one", "Li₂CeN₂ ends, before relaxing and in one cell of its face, in Li, N at 0.9 Å, Ce at 2.1 Å", "PtS₂ ends, before relaxing and in one cell of its face, in S, Pt at 1.2 Å, S at 2.5 Å"], "other_endings": [], "bonding": "shortest distance across 2.78 Å (S–Li, the film's atom first); contacts within 1.17 times their covalent radii and 0.7 Å of both atoms' shortest: none", "structure": {"cell_A": [[3.569, 0.0, 0.0], [-1.785, 3.091, 0.0], [0.0, 0.0, 64.0]], "symbols": "Li N Ce N Li Li N Ce N Li Li N Ce N Li Li N Ce N Li Li N Ce N Li S Pt S S Pt S S Pt S S Pt S S Pt S", "substrate_atoms": 25, "positions_from_the_learned_potential_A": [[1.79, 1.03, 6.71], [0.0, 2.06, 7.58], [0.01, 0.0, 8.83], [1.79, 1.03, 10.05], [-0.0, 2.06, 10.96], [1.78, 1.03, 12.05], [-0.0, 2.06, 12.96], [0.0, 0.0, 14.19], [1.78, 1.03, 15.43], [-0.0, 2.06, 16.33], [1.78, 1.03, 17.48], [-0.0, 2.06, 18.38], [0.0, 0.0, 19.62], [1.78, 1.03, 20.85], [-0.0, 2.06, 21.76], [1.78, 1.03, 22.9], [-0.0, 2.06, 23.81], [0.0, 0.0, 25.05], [1.78, 1.03, 26.28], [-0.0, 2.06, 27.19], [1.79, 1.03, 28.3], [0.0, 2.05, 29.17], [-1.78, 3.09, 30.43], [1.79, 1.02, 31.53], [0.02, 2.08, 32.71], [1.81, 0.97, 57.29], [0.02, 2.0, 56.06], [1.8, 3.03, 54.85], [1.8, 0.97, 52.23], [0.02, 2.0, 51.01], [1.8, 3.03, 49.8], [1.8, 0.97, 47.17], [0.02, 2.0, 45.95], [1.8, 3.03, 44.73], [1.8, 0.97, 42.11], [0.02, 2.0, 40.89], [1.8, 3.03, 39.67], [1.79, 0.97, 37.0], [0.01, 2.0, 35.79], [1.79, 3.04, 34.55]], "relaxed_positions_A": [[1.79, 1.03, 6.71], [0.0, 2.06, 7.58], [0.01, 0.0, 8.83], [1.79, 1.03, 10.05], [-0.0, 2.06, 10.96], [1.78, 1.03, 12.05], [0.0, 2.06, 12.96], [0.0, 0.0, 14.19], [1.78, 1.03, 15.43], [0.0, 2.06, 16.33], [1.78, 1.03, 17.48], [0.0, 2.06, 18.38], [0.0, 0.0, 19.62], [1.78, 1.03, 20.85], [0.0, 2.06, 21.76], [1.78, 1.03, 22.9], [0.0, 2.06, 23.81], [0.0, 0.0, 25.05], [1.78, 1.03, 26.28], [0.0, 2.06, 27.19], [1.79, 1.03, 28.32], [0.0, 2.06, 29.22], [-1.78, 3.08, 30.47], [1.79, 1.02, 31.67], [0.0, 2.05, 32.68], [1.8, 0.98, 57.28], [0.02, 2.01, 56.05], [1.8, 3.04, 54.84], [1.8, 0.99, 52.22], [0.01, 2.02, 51.0], [1.8, 3.05, 49.78], [1.8, 0.99, 47.16], [0.01, 2.02, 45.94], [1.8, 3.05, 44.72], [1.8, 0.99, 42.09], [0.01, 2.02, 40.88], [1.8, 3.05, 39.66], [1.79, 1.0, 37.03], [0.01, 2.03, 35.81], [1.79, 3.06, 34.56]], "largest_force_eV_per_A": 0.017}, "notes_on_the_results": {"warnings": ["In r²SCAN's narrower gaps the two crystals' bands overlap, so charge that passes between them may make the offsets too small."]}, "run_times": ["structure search with the learned potential PET-MAD and D3 (40 atoms): 69 s on 16 vCPUs (AMD EPYC).", "r²SCAN+rVV10 potentials and edges of a bulk crystal in our DFT code (5 atoms): 5 s on 16 vCPUs (Intel Xeon).", "HSE06 band edges of a bulk crystal in our DFT code (5 atoms): 19 s on 16 vCPUs (AMD EPYC).", "r²SCAN+rVV10 potentials and edges of a bulk crystal in our DFT code (3 atoms): 4 s on 16 vCPUs (AMD EPYC).", "HSE06 band edges of a bulk crystal in our DFT code (3 atoms): 6 s on 16 vCPUs (Intel Xeon).", "r²SCAN+rVV10 relaxation of a slab in our DFT code, 2 runs (25 to 40 atoms): 143 to 776 s each on 16 vCPUs (Intel Xeon).", "r²SCAN+rVV10 single point of a slab in our DFT code, 2 runs (25 to 40 atoms): 141 to 238 s each on 16 vCPUs (AMD EPYC, Intel Xeon).", "r²SCAN+rVV10 relaxation of a slab in our DFT code (15 atoms): 27 s on 16 vCPUs (Intel Xeon).", "r²SCAN+rVV10 single point of a slab in our DFT code (15 atoms): 15 s on 16 vCPUs (Intel Xeon)."]}